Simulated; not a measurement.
{"series": "Thermal ALD on NiSi(111) from Ni(dmap)2", "what_changes": "the co-reactant", "about": "These values are gathered from the members' own records, and the series may have further members that aren't given here. A pair of members is compared in the methods that have both. The methods disagree on it if two put it in opposite orders, each by more than any stated margin, and it's otherwise too close to tell if one is within that margin. Signs are counted likewise. A percentage is null where the mean size is within the margin. Agreement between methods doesn't show that they're right.", "quantities": [{"quantity": "the width of the film's window of self-limited growth up to 400 °C, in K (25 for each temperature in it)", "methods_and_checks": ["Our own mean-field simulations of thermal ALD on one face of the film, every 25 °C from 50 to 650 °C, with rate constants from plane-wave DFT: rev-vdW-DF2's structures and vibrations, and each functional's single points. Doses are 10 Pa of the precursor for 2 s and 100 Pa of each co-reactant for 10 s. optB88-vdW is close kin to rev-vdW-DF2, and RPBE has no dispersion, which can give a molecule a false barrier to landing. The model has only the film's own surface and buries free carbon only where a quantity says so, so it can miss the decomposition that ends a real window. It assumes that by-products never return, so that an uphill cycle can run, that a dose of Si or B limits itself, and that just one layer of a compound film can react in a cycle, and mixes freely. It also assumes that H and a co-reactant's own species don't crowd the precursor's, though in DFT's layers they do. Many windows rest on that, so a note gives rev-vdW-DF2's value with shared crowding where it differs. Each cycle has its own list of steps, whose choice can change a carbon-bearing precursor's growth hundreds of times, and decide whether there is any. A full layer can jam, since a step's products need their whole size in it, which can give a false lack of growth. Growth can be very sensitive to those sizes: making one residue 7% smaller cut one cycle's a hundredfold, and giving fragments that differ only in H their own sizes, in place of one, moved some onsets by over 200 K, in several functionals alike. Growth counts as the film's where it's near its composition, the precursor doesn't go on depositing with its residues, and no one foreign solid stays favoured, with over one atom a nm² of its foreign elements on the face, through all the doses (in unlimited growth, the precursor's) of the last cycle, or of most of the last ones where they swing. One usually is after some dose, so a real film may be impure. Growth doesn't count as self-limited where a longer dose of the precursor, or of a co-reactant with Al or Zn, was found to raise the deposit steeply, to several layers. All four functionals put every checked deposition from a halide, a carbonyl or RuO4 too far uphill, by about half of its enthalpy's mean size, so a lack of growth, or etching, may be false even where they agree. This model missed our pass mark against published processes (70% of each outcome right, and temperatures within 50 K, better than guessing their median and 75% in order). So did an earlier version, whose cases guided its changes. It ran at its own doses, on flat faces, and is fitted to no case, but wasn't built blind to any. Growth counted, self-limited or not, at any temperature that the paper tried, unless one foreign solid stayed favoured. The figures are rev-vdW-DF2's. Its new cases are too few for a pass. Of 6 processes that grew the metal, it grew it in 3, but all of those are just old cases with one more dose. In 6 that grew an oxide or a nitride, it grew no metal, but nothing else either. For 7 precursors, its temperatures of decomposition were a mean 219 K from the published ones (42% of the absolute temperature; +162 K with its sign), or 120 K (23%; +40 K) if their carbon can become graphite, against 85 K for guessing their median. Many of the published ones are only upper bounds, and one is disputed. On the old cases, which are no test of the changes, it grew the metal in 19 of the 24 that did (RPBE in 4, and rev-vdW-DF2 in 2 if every adsorbate crowds every other), and wrongly in 3 of the 11 that didn't. It was off by 78 K (16%; +58 K) in 18 lowest reported temperatures of growth, against 47 K for guessing, and by 267 K (50%; +255 K) in 8 of decomposition, or 126 K (24%; +37 K) with graphite, against 86 K. Temperatures outside 50 to 650 °C count as those ends, and without graphite 9 of the 15 precursors didn't decompose below 650 °C. Most of the processes that grew the metal burn the ligands of Ru, Rh or Ir, and none confirms the model's growth from a chloride, or of a silicide or an aluminide. The model also missed our pass mark on published processes for Co, Cu, Ni, Pt, W and four nitrides, with no silicide or aluminide among them. They were listed beforehand, but the model was then changed after runs on closely related cycles, and a few weren't calculated. In rev-vdW-DF2 it grew the metal in 13 of 15 that did (7 if every adsorbate crowds every other, and 4 in RPBE), though two of those were only a Cu precursor's own decomposition. The count stayed at 13 until more of nitrogen's steps were added, which made it 14, but that came after these results had been seen, so the gain is no test. It grew the metal in just 2 of 12 more that had been set aside as poorer tests. It grew a conducting nitride in 2 of 10 that did, and only from 450 °C. Of 28 that gave an oxide, another nitride or nothing, it wrongly grew the conductor in 11 (4 with that crowding), and nothing in 14. With O₂ or O₃ as the only co-reactant, all 12 processes of Co, Cu, Ni and W really gave oxides, but it gave the metal in 7. It was off by a mean 122 K (23% of the absolute temperature; +89 K with its sign) in 11 lowest reported temperatures of growth, most of all on the nitrides, against 79 K for guessing their median. In 11 temperatures of decomposition, many only bounds and none on Cu or Ni, it was off by 264 K (51%; +264 K), or 135 K (26%; +84 K) with graphite, against 66 K. Those figures count as 650 °C the 2 that didn't grow below that, and the 7 that didn't decompose (1 with graphite)."], "members": [{"member": "Si2Cl6 and then H2", "note": "As the precursor lands, a ligand already lets go of much of its hold on the metal, so its binding includes that, and its first barriers aren't those of the whole molecule. Whether a search finds such a form is partly chance, and can make similar precursors' binding differ by over 2 eV. The precursor's carbon has no sink in the model's main runs, so any that stays shuts the face, and limits the growth by assumption. A lack of deposition by the precursor alone, or a window's upper end, is therefore no sign that it's stable. In the other limit, if its carbon can also become graphite with no barrier, which may be too easy, the precursor alone still stops up to 650 °C in rev-vdW-DF2. Other residues, or fragments that don't reach bare C, can still shut the face, so that is no sign of stability either. Near or below the simulated amounts of O*, DFT's layers rebuild the face or react, so their saturation is unsure, and a real face may go on reacting.", "rev-vdW-DF2": 0.0, "r²SCAN+rVV10": 0.0, "optB88-vdW": 0.0, "RPBE": 0.0}, {"member": "Si2H6", "note": "As the precursor lands, a ligand already lets go of much of its hold on the metal, so its binding includes that, and its first barriers aren't those of the whole molecule. Whether a search finds such a form is partly chance, and can make similar precursors' binding differ by over 2 eV. The precursor's carbon has no sink in the model's main runs, so any that stays shuts the face, and limits the growth by assumption. A lack of deposition by the precursor alone, or a window's upper end, is therefore no sign that it's stable. In the other limit, if its carbon can also become graphite with no barrier, which may be too easy, the precursor alone still stops up to 650 °C in rev-vdW-DF2. Other residues, or fragments that don't reach bare C, can still shut the face, so that is no sign of stability either. Near or below the simulated amounts of O*, DFT's layers rebuild the face or react, so their saturation is unsure, and a real face may go on reacting.", "rev-vdW-DF2": 0.0, "r²SCAN+rVV10": 0.0, "optB88-vdW": 0.0, "RPBE": 0.0}, {"member": "Si3H8", "note": "As the precursor lands, a ligand already lets go of much of its hold on the metal, so its binding includes that, and its first barriers aren't those of the whole molecule. Whether a search finds such a form is partly chance, and can make similar precursors' binding differ by over 2 eV. The precursor's carbon has no sink in the model's main runs, so any that stays shuts the face, and limits the growth by assumption. A lack of deposition by the precursor alone, or a window's upper end, is therefore no sign that it's stable. In the other limit, if its carbon can also become graphite with no barrier, which may be too easy, the precursor alone still stops up to 650 °C in rev-vdW-DF2. Other residues, or fragments that don't reach bare C, can still shut the face, so that is no sign of stability either. Near or below the simulated amounts of O*, DFT's layers rebuild the face or react, so their saturation is unsure, and a real face may go on reacting.", "rev-vdW-DF2": 0.0, "r²SCAN+rVV10": 0.0, "optB88-vdW": 0.0, "RPBE": 0.0}, {"member": "SiCl4 and then H2", "note": "As the precursor lands, a ligand already lets go of much of its hold on the metal, so its binding includes that, and its first barriers aren't those of the whole molecule. Whether a search finds such a form is partly chance, and can make similar precursors' binding differ by over 2 eV. The precursor's carbon has no sink in the model's main runs, so any that stays shuts the face, and limits the growth by assumption. A lack of deposition by the precursor alone, or a window's upper end, is therefore no sign that it's stable. In the other limit, if its carbon can also become graphite with no barrier, which may be too easy, the precursor alone still stops up to 650 °C in rev-vdW-DF2. Other residues, or fragments that don't reach bare C, can still shut the face, so that is no sign of stability either. Near or below the simulated amounts of O*, DFT's layers rebuild the face or react, so their saturation is unsure, and a real face may go on reacting.", "rev-vdW-DF2": 0.0, "r²SCAN+rVV10": 0.0, "optB88-vdW": 0.0, "RPBE": 0.0}, {"member": "SiH2Cl2", "note": "As the precursor lands, a ligand already lets go of much of its hold on the metal, so its binding includes that, and its first barriers aren't those of the whole molecule. Whether a search finds such a form is partly chance, and can make similar precursors' binding differ by over 2 eV. The precursor's carbon has no sink in the model's main runs, so any that stays shuts the face, and limits the growth by assumption. A lack of deposition by the precursor alone, or a window's upper end, is therefore no sign that it's stable. In the other limit, if its carbon can also become graphite with no barrier, which may be too easy, the precursor alone still stops up to 650 °C in rev-vdW-DF2. Other residues, or fragments that don't reach bare C, can still shut the face, so that is no sign of stability either. Near or below the simulated amounts of O*, DFT's layers rebuild the face or react, so their saturation is unsure, and a real face may go on reacting.", "rev-vdW-DF2": 0.0, "r²SCAN+rVV10": 0.0, "optB88-vdW": 0.0, "RPBE": 0.0}, {"member": "SiH2I2", "note": "As the precursor lands, a ligand already lets go of much of its hold on the metal, so its binding includes that, and its first barriers aren't those of the whole molecule. Whether a search finds such a form is partly chance, and can make similar precursors' binding differ by over 2 eV. The precursor's carbon has no sink in the model's main runs, so any that stays shuts the face, and limits the growth by assumption. A lack of deposition by the precursor alone, or a window's upper end, is therefore no sign that it's stable. In the other limit, if its carbon can also become graphite with no barrier, which may be too easy, the precursor alone still stops up to 650 °C in rev-vdW-DF2. Other residues, or fragments that don't reach bare C, can still shut the face, so that is no sign of stability either. At 350 to 375 °C in optB88-vdW the cycles don't settle, but swing, and their mean is given. Such swings need the model's uniform layer, and may not be real. In rev-vdW-DF2 at 175 and 225 °C a dose converts or removes nearly all of the main solid in the one layer within reach, so with a deeper reach it might go on. Near or below the simulated amounts of O*, DFT's layers rebuild the face or react, so their saturation is unsure, and a real face may go on reacting.", "rev-vdW-DF2": 0.0, "r²SCAN+rVV10": 0.0, "optB88-vdW": 0.0, "RPBE": 0.0}, {"member": "SiH3CH3", "note": "As the precursor lands, a ligand already lets go of much of its hold on the metal, so its binding includes that, and its first barriers aren't those of the whole molecule. Whether a search finds such a form is partly chance, and can make similar precursors' binding differ by over 2 eV. The precursor's carbon has no sink in the model's main runs, so any that stays shuts the face, and limits the growth by assumption. A lack of deposition by the precursor alone, or a window's upper end, is therefore no sign that it's stable. In the other limit, if its carbon can also become graphite with no barrier, which may be too easy, the precursor alone still stops up to 650 °C in rev-vdW-DF2. Other residues, or fragments that don't reach bare C, can still shut the face, so that is no sign of stability either. Near or below the simulated amounts of O*, DFT's layers rebuild the face or react, so their saturation is unsure, and a real face may go on reacting.", "rev-vdW-DF2": 0.0, "r²SCAN+rVV10": 0.0, "optB88-vdW": 0.0, "RPBE": 0.0}, {"member": "SiH3Cl", "note": "As the precursor lands, a ligand already lets go of much of its hold on the metal, so its binding includes that, and its first barriers aren't those of the whole molecule. Whether a search finds such a form is partly chance, and can make similar precursors' binding differ by over 2 eV. The precursor's carbon has no sink in the model's main runs, so any that stays shuts the face, and limits the growth by assumption. A lack of deposition by the precursor alone, or a window's upper end, is therefore no sign that it's stable. In the other limit, if its carbon can also become graphite with no barrier, which may be too easy, the precursor alone still stops up to 650 °C in rev-vdW-DF2. Other residues, or fragments that don't reach bare C, can still shut the face, so that is no sign of stability either. Near or below the simulated amounts of O*, DFT's layers rebuild the face or react, so their saturation is unsure, and a real face may go on reacting.", "rev-vdW-DF2": 0.0, "r²SCAN+rVV10": 0.0, "optB88-vdW": 0.0, "RPBE": 0.0}, {"member": "SiH3N(CH3)2", "note": "As the precursor lands, a ligand already lets go of much of its hold on the metal, so its binding includes that, and its first barriers aren't those of the whole molecule. Whether a search finds such a form is partly chance, and can make similar precursors' binding differ by over 2 eV. The precursor's carbon has no sink in the model's main runs, so any that stays shuts the face, and limits the growth by assumption. A lack of deposition by the precursor alone, or a window's upper end, is therefore no sign that it's stable. In the other limit, if its carbon can also become graphite with no barrier, which may be too easy, the precursor alone still stops up to 650 °C in rev-vdW-DF2. Other residues, or fragments that don't reach bare C, can still shut the face, so that is no sign of stability either. Near or below the simulated amounts of O*, DFT's layers rebuild the face or react, so their saturation is unsure, and a real face may go on reacting.", "rev-vdW-DF2": 0.0, "r²SCAN+rVV10": 0.0, "optB88-vdW": 0.0, "RPBE": 0.0}, {"member": "SiH4", "note": "As the precursor lands, a ligand already lets go of much of its hold on the metal, so its binding includes that, and its first barriers aren't those of the whole molecule. Whether a search finds such a form is partly chance, and can make similar precursors' binding differ by over 2 eV. The precursor's carbon has no sink in the model's main runs, so any that stays shuts the face, and limits the growth by assumption. A lack of deposition by the precursor alone, or a window's upper end, is therefore no sign that it's stable. In the other limit, if its carbon can also become graphite with no barrier, which may be too easy, the precursor alone still stops up to 650 °C in rev-vdW-DF2. Other residues, or fragments that don't reach bare C, can still shut the face, so that is no sign of stability either. Near or below the simulated amounts of O*, DFT's layers rebuild the face or react, so their saturation is unsure, and a real face may go on reacting.", "rev-vdW-DF2": 0.0, "r²SCAN+rVV10": 0.0, "optB88-vdW": 0.0, "RPBE": 0.0}, {"member": "SiH4 and then H2", "note": "As the precursor lands, a ligand already lets go of much of its hold on the metal, so its binding includes that, and its first barriers aren't those of the whole molecule. Whether a search finds such a form is partly chance, and can make similar precursors' binding differ by over 2 eV. The precursor's carbon has no sink in the model's main runs, so any that stays shuts the face, and limits the growth by assumption. A lack of deposition by the precursor alone, or a window's upper end, is therefore no sign that it's stable. In the other limit, if its carbon can also become graphite with no barrier, which may be too easy, the precursor alone still stops up to 650 °C in rev-vdW-DF2. Other residues, or fragments that don't reach bare C, can still shut the face, so that is no sign of stability either. At 275 °C in rev-vdW-DF2 the cycles don't settle, but swing, and their mean is given. Such swings need the model's uniform layer, and may not be real. In rev-vdW-DF2 at 275 and 375 to 400 °C a dose converts or removes nearly all of the main solid in the one layer within reach, so with a deeper reach it might go on. Near or below the simulated amounts of O*, DFT's layers rebuild the face or react, so their saturation is unsure, and a real face may go on reacting.", "rev-vdW-DF2": 0.0, "r²SCAN+rVV10": 0.0, "optB88-vdW": 0.0, "RPBE": 0.0}, {"member": "SiHCl3 and then H2", "note": "As the precursor lands, a ligand already lets go of much of its hold on the metal, so its binding includes that, and its first barriers aren't those of the whole molecule. Whether a search finds such a form is partly chance, and can make similar precursors' binding differ by over 2 eV. The precursor's carbon has no sink in the model's main runs, so any that stays shuts the face, and limits the growth by assumption. A lack of deposition by the precursor alone, or a window's upper end, is therefore no sign that it's stable. In the other limit, if its carbon can also become graphite with no barrier, which may be too easy, the precursor alone still stops up to 650 °C in rev-vdW-DF2. Other residues, or fragments that don't reach bare C, can still shut the face, so that is no sign of stability either. Near or below the simulated amounts of O*, DFT's layers rebuild the face or react, so their saturation is unsure, and a real face may go on reacting.", "rev-vdW-DF2": 0.0, "r²SCAN+rVV10": 0.0, "optB88-vdW": 0.0, "RPBE": 0.0}], "agreement": {"margin": 25.0, "all methods but RPBE": {"on_each_member's_sign": {"agree": 0, "disagree": 0, "too_close_to_tell": 12}, "on_each_pair's_order": {"agree": 0, "disagree": 0, "too_close_to_tell": 66}}, "all methods": {"on_each_member's_sign": {"agree": 0, "disagree": 0, "too_close_to_tell": 12}, "on_each_pair's_order": {"agree": 0, "disagree": 0, "too_close_to_tell": 66}}, "r²SCAN+rVV10 against rev-vdW-DF2": {"on_each_member's_sign": {"agree": 0, "disagree": 0, "too_close_to_tell": 12}, "on_each_pair's_order": {"agree": 0, "disagree": 0, "too_close_to_tell": 66}, "mean_difference": 0.0, "mean_absolute_difference_as_percent_of_the_mean_size": null, "mean_absolute_difference_in_changes_between_members_as_percent_of_their_mean_size": null}, "optB88-vdW against rev-vdW-DF2": {"on_each_member's_sign": {"agree": 0, "disagree": 0, "too_close_to_tell": 12}, "on_each_pair's_order": {"agree": 0, "disagree": 0, "too_close_to_tell": 66}, "mean_difference": 0.0, "mean_absolute_difference_as_percent_of_the_mean_size": null, "mean_absolute_difference_in_changes_between_members_as_percent_of_their_mean_size": null}, "RPBE against rev-vdW-DF2": {"on_each_member's_sign": {"agree": 0, "disagree": 0, "too_close_to_tell": 12}, "on_each_pair's_order": {"agree": 0, "disagree": 0, "too_close_to_tell": 66}, "mean_difference": 0.0, "mean_absolute_difference_as_percent_of_the_mean_size": null, "mean_absolute_difference_in_changes_between_members_as_percent_of_their_mean_size": null}}}]}